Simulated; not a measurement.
{"title": "Sn dissolved in NbO-type WN", "series": ["Guests in NbO-type WN, between the sites", "Guests in NbO-type WN, on the N site", "Guests in NbO-type WN, on the W site", "Sn in conducting nitrides, between the sites", "Sn in conducting nitrides, on a metal's site", "Sn in conducting nitrides, on a non-metal's site"], "method": "Plane-wave PAW DFT in our DFT code, in a neutral periodic cell of the ideal crystal, of fixed size, at 0 K, with no zero-point energy or spin–orbit coupling. The learned potential PET-OMat-S 1.0 proposed starting structures, and gives none of the values. r²SCAN relaxed them with quicker settings: a 2×2×2 k-mesh, a smearing of 0.2 eV, coarser grids, larger cores for a host's late metals, and plane waves that fade out around 390 eV. r²SCAN's energies are single points at those structures, on a 6×6×6 mesh (interpolated from a coarser one) with that cutoff at 510 eV and a search for lower electronic and magnetic states, and are extrapolated from a smearing of 0.1 eV to none. PBEsol, RPBE and optB86b-vdW gave single points on the coarse mesh, with spin only where r²SCAN has moments and with those structures stretched to each one's own lattice, and take r²SCAN's correction for the mesh.", "definitions": "A solution energy is that of putting one guest atom in the crystal, and is positive where that costs energy. The guest comes from white (β) Sn. A removed host atom goes to a reservoir at either of two limits. Each is where the host meets that pure element (body-centred cubic W; N₂ gas) or, if that comes first, where the other element's vacancies cost nothing. Each method has its own limits, which are named as in r²SCAN. These are outer bounds, which ignore antisites, the host's other compounds and any that the guest would form. A relaxation volume is by how much the defect would swell a free crystal, from the cell's pressure. The strain energy is roughly what that swelling would take off the solution energy, and hasn't been taken off. A route's highest saddle includes the making of any vacancy, and so is its activation energy in equilibrium, along its easiest direction. Routes and sites that aren't listed aren't compared, and may be lower.", "known_errors": "These solution energies haven't been checked against measurements. Interstitials' barriers in compounds haven't been checked against measurements. In tests, a final mesh 1.6 times as dense moved 9 solution energies by 0.03 eV on average (0.9% of their size, and 0.06 eV at most). Cells of twice the size moved 15 solution energies by 0.05 eV on average (1.4% of their size, and 0.19 eV at most). VASP in our DFT code's place moved 9 solution energies by 0.01 eV on average (0.3% of their size, and 0.03 eV at most).", "doubts": ["Some of these results are doubtful; see the notes after them."], "host": {"name": "NbO-type WN", "structure": "NbO type, which is rock salt with ordered vacancies on a quarter of both sites", "space_group": "Pm-3m (221)", "r²SCAN lattice constants, Å": [4.101, 4.101, 4.101], "r²SCAN bulk modulus, GPa": 371, "supercell": "96 sites, at least 11.6 Å from their images", "formation energy, eV per atom": {"r²SCAN": -0.48, "PBEsol": -0.55, "RPBE": -0.24, "optB86b-vdW": -0.54}, "r²SCAN mean Bader charges, e": {"W": 1.51, "N": -1.51}, "r²SCAN chemical potentials, in eV from the pure elements'": {"W-rich": {"W": 0.0, "N": -0.96}, "N-rich": {"W": -0.96, "N": 0.0}}}, "sites": {"on the W site": {"solution energy, eV": {"against pure W": {"r²SCAN": 4.16, "PBEsol": 4.13, "RPBE": 4.15, "optB86b-vdW": 4.18}, "W-rich": {"r²SCAN": 4.16, "PBEsol": 4.13, "RPBE": 4.15, "optB86b-vdW": 4.18}, "N-rich": {"r²SCAN": 3.2, "PBEsol": 3.04, "RPBE": 3.68, "optB86b-vdW": 3.09}}, "agreement": "r²SCAN, PBEsol, RPBE and optB86b-vdW put its value against pure W from 4.13 to 4.18 eV, a spread of 1% of r²SCAN's value.", "in r²SCAN": {"guest's nearest atoms' distances, Å": {"N": [2.14, 2.14, 2.15, 2.15]}, "guest's Bader charge, e": 1.56, "guest's Bader volume, Å³": 12.2, "guest's moment, μB": 0.0, "relaxation volume, Å³": 3.8, "those distances in the perfect crystal, Å": {"N": [2.05, 2.05, 2.05, 2.05]}, "guest's distance from the site, Å": 0.0, "largest move of a host atom, Å": 0.1, "strain energy of the fixed cell, eV": 0.02, "atoms around the guest (x y z from it, Å)": "N 2.14 0.00 0.00; N -2.14 0.00 0.00; N 0.00 0.00 2.15; N 0.00 0.00 -2.15; W -2.08 2.04 0.00; W -2.08 -2.04 0.00; W 2.08 -2.05 0.00; W 2.08 2.05 0.00; W 0.00 -2.06 -2.08; W 0.00 -2.06 2.08; W 0.00 2.06 -2.08; W 0.00 2.06 2.08"}}, "on the N site": {"solution energy, eV": {"against pure N": {"r²SCAN": 6.15, "PBEsol": 6.11, "RPBE": 5.68, "optB86b-vdW": 6.24}, "W-rich": {"r²SCAN": 5.19, "PBEsol": 5.02, "RPBE": 5.2, "optB86b-vdW": 5.15}, "N-rich": {"r²SCAN": 6.15, "PBEsol": 6.11, "RPBE": 5.68, "optB86b-vdW": 6.24}}, "agreement": "r²SCAN, PBEsol, RPBE and optB86b-vdW put its value against pure N from 5.68 to 6.24 eV, a spread of 9% of r²SCAN's value.", "in r²SCAN": {"guest's nearest atoms' distances, Å": {"N": [2.14, 2.14, 2.14, 2.14, 2.46], "W": [2.78, 2.78, 2.78, 2.78]}, "guest's Bader charge, e": 1.31, "guest's Bader volume, Å³": 12.7, "guest's moment, μB": 0.0, "relaxation volume, Å³": 13.9, "those distances in the perfect crystal, Å": {"W": [2.05, 2.05, 2.05, 2.05]}, "guest's distance from the site, Å": 1.56, "largest move of a host atom, Å": 0.21, "strain energy of the fixed cell, eV": 0.2, "atoms around the guest (x y z from it, Å)": "N -2.09 0.00 -0.50; N 0.00 -2.09 -0.50; N 0.00 2.09 -0.50; N 2.09 0.00 -0.50; N 0.00 0.00 -2.46; W -2.24 0.00 1.65; W 0.00 -2.24 1.65; W 2.24 0.00 1.65; W 0.00 2.24 1.65; W -2.14 -2.14 -0.47; W -2.14 2.14 -0.47; W 2.14 -2.14 -0.47; W 2.14 2.14 -0.47; W 0.00 -2.09 -2.59; W -2.09 0.00 -2.59; W 0.00 2.09 -2.59; W 2.09 0.00 -2.59"}}, "added, as an interstitial": {"solution energy, eV": {"r²SCAN": 4.8, "PBEsol": 4.4, "RPBE": 4.88, "optB86b-vdW": 4.56}, "agreement": "r²SCAN, PBEsol, RPBE and optB86b-vdW put it from 4.40 to 4.88 eV, a spread of 10% of r²SCAN's value.", "in r²SCAN": {"form": "The guest is on a site of W, 0.08 Å from its centre. An atom of W (3.2 Å from the guest) lies off the sites, 2.12 Å from an atom of N.", "guest's nearest atoms' distances, Å": {"N": [2.12, 2.12, 2.2, 2.2]}, "guest's Bader charge, e": 1.48, "guest's Bader volume, Å³": 12.4, "guest's moment, μB": 0.0, "relaxation volume, Å³": 12.7, "atoms around the guest (x y z from it, Å)": "N -0.07 2.12 0.00; N 2.12 -0.07 0.00; N -2.19 -0.17 0.00; N -0.17 -2.19 0.00; W 2.01 -0.05 -2.04; W 2.01 -0.05 2.04; W -0.05 2.01 -2.04; W -0.05 2.01 2.05; W -0.01 -2.13 -2.12; W -0.01 -2.13 2.12; W -2.14 -0.01 -2.12; W -2.14 -0.01 2.12; W -2.29 -2.29 0.00; N 1.99 1.99 2.05; N 1.99 1.99 -2.05", "strain energy of the fixed cell, eV": 0.17}}}, "compared": {"W-rich": {"lowest of these sites": {"r²SCAN": "W site", "PBEsol": "W site", "RPBE": "W site", "optB86b-vdW": "W site"}, "each route's highest saddle over the guest on its lowest site, eV": {"as an interstitial": {"r²SCAN": 6.16, "PBEsol": 5.89, "RPBE": 5.85, "optB86b-vdW": 5.7}}}, "N-rich": {"lowest of these sites": {"r²SCAN": "W site", "PBEsol": "W site", "RPBE": "W site", "optB86b-vdW": "W site"}, "each route's highest saddle over the guest on its lowest site, eV": {"as an interstitial": {"r²SCAN": 7.11, "PBEsol": 6.99, "RPBE": 6.32, "optB86b-vdW": 6.78}}}}, "notes_on_the_results": {"doubts": ["The route as an interstitial has doubts, which its own record lists."]}, "run_times": ["r²SCAN relaxation of the perfect supercell, in our DFT code (96 atoms): 46 s on 16 vCPUs (AMD EPYC).", "r²SCAN single points at the full cutoff, on the fine mesh with a search for lower electronic states, and on the coarse mesh, in our DFT code, 7 runs (96 to 97 atoms): 579 to 2,257 s each on 16 vCPUs (AMD EPYC, Intel Xeon).", "single points in PBEsol, RPBE, optB86b-vdW, in our DFT code, 4 runs (96 to 97 atoms): 85 to 2,190 s each on 8 vCPUs (AMD EPYC, AMD EPYC 9755).", "relaxations of a reference crystal or molecule in each functional, in our DFT code, 8 runs (1 to 6 atoms): 8 to 29 s each on 8 vCPUs (AMD EPYC).", "a search for single sites' forms with the learned potential PET-OMat-S 1.0, which only proposes structures, 2 runs (96 atoms): 44 to 54 s each on 4 vCPUs (AMD EPYC).", "r²SCAN relaxations of one site, in our DFT code, 2 runs (96 atoms): 61 to 86 s each on 8 vCPUs (AMD EPYC).", "a search for forms and paths with the learned potential PET-OMat-S 1.0, which only proposes structures, 2 runs (97 atoms): 893 to 1,986 s each on 8 vCPUs (AMD EPYC, Intel Xeon).", "a stretch of the search for the lowest path, which is many r²SCAN relaxations and elastic bands, in our DFT code, 6 runs (97 atoms): 1,608 to 3,164 s each on 16 vCPUs (AMD EPYC, Intel Xeon).", "a search for forms and paths with the learned potential PET-MAD-S 1.6, which only proposes structures (97 atoms): 5,307 s on 8 vCPUs (AMD EPYC)."]}